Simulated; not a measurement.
{"formula": "LuY7O12", "space_group": "I2_12_12_1", "property": "orbital make-up of the electronic states", "method": {"name": "r²SCAN, with Löwdin's projections of the states", "program": "our DFT code", "known_error": "In our tests on 61 crystals, our DFT code and VASP agreed within 0.05 eV on a centre and 1 point on a share nine times in ten, but another choice of orbitals often changes a share by 10 to 60% of itself, and typically moves a centre by 0.1 eV, or by 0.3 for an early metal's d and 0.7 for a metal's p."}, "notes": ["Our DFT code projects the states on free atoms' orbitals, made orthogonal by Löwdin's method, and our own script averages over energy, so counts and shares are approximate.", "A shell's centre is the mean energy of the middle 80% of its filled states, over all its element's atoms, and its marks are the means around their 10% and 90% points. Its count includes its share of the bonds, so a formally empty shell has one too.", "What a shell has below the lowest energy that is counted, as in the 2s bands of N, O and F, is left out, so its count can be short.", "Energies are from the valence-band top, and states are counted down to −12 eV. A shell may have gaps between its marks, so its centre is a mean and needn't be a level. Weight in a distant band can pull a mark far out, and the centre too.", "The shares of the highest filled and the lowest empty state are means over any states that are degenerate with them. Those within 0.3 eV can differ, since a flatter band nearby can outweigh that state.", "The d shells of Lu and Y are wide enough to take in part of the neighbours' states, so their weight in the filled states can be too high.", "r²SCAN puts Lu's filled 4f levels too high, so their centre is too shallow, and their share of the highest filled states can be too high.", "These states are calculated without spin–orbit coupling, which would split Lu 4f.", "The remaining notes are on the crystal's structure and ground state.", "The gap in r²SCAN is typically 20 to 30% too narrow, by our tests."], "caution": "Some of these results are doubtful; see the notes after them.", "structure": {"cell": {"a": 10.577, "b": 10.575, "c": 10.584}, "sites": [["Lu", "4a", 0.033, 0, 0.25], ["Y", "4a", 0.5325, 0, 0.25], ["Y", "4b", 0.25, 0.0313, 0], ["Y", "4b", 0.25, 0.5325, 0], ["Y", "4c", 0, 0.25, 0.4664], ["Y", "4c", 0, 0.25, 0.9685], ["Y", "8d", 0.2485, 0.2502, 0.2491], ["O", "8d", 0.1069, 0.1487, 0.1215], ["O", "8d", 0.1101, 0.3478, 0.6199], ["O", "8d", 0.1181, 0.3929, 0.3466], ["O", "8d", 0.1205, 0.1093, 0.8487], ["O", "8d", 0.1512, 0.1199, 0.3894], ["O", "8d", 0.1518, 0.3796, 0.8912]], "relaxed_in": "r²SCAN", "starting_structure": "a guess, made by putting other elements into another crystal's structure, and relaxing or resizing it with learned potentials"}, "values": {"filled_shells": {"Lu 5d": {"electrons_per_atom": 1.2, "centre_eV": -2.05, "lower_mark_eV": -2.8, "upper_mark_eV": -0.9}, "Lu 4f": {"electrons_per_atom": 14.0, "centre_eV": -1.34, "lower_mark_eV": -1.8, "upper_mark_eV": -0.7}, "Y 4d": {"electrons_per_atom": 1.2, "centre_eV": -2.05, "lower_mark_eV": -2.9, "upper_mark_eV": -0.9}, "O 2p": {"electrons_per_atom": 4.9, "centre_eV": -1.51, "lower_mark_eV": -2.7, "upper_mark_eV": -0.4}}, "shares_within_0.3_eV_of_the_valence_band_top_percent": {"O 2p": 85, "Lu 4f": 10, "Y 4d": 2, "the rest": 3}, "shares_within_0.3_eV_of_the_conduction_band_bottom_percent": {"Y 4d": 23, "O 2p": 9, "Lu 5d": 1, "the rest": 67}, "shares_of_the_highest_filled_state_percent": {"O 2p": 86, "Lu 4f": 11, "Y 4d": 1, "the rest": 2}, "shares_of_the_lowest_empty_state_percent": {"Y 4d": 19, "O 2p": 6, "Lu 5d": 1, "the rest": 73}}, "ground_state": {"method": "r²SCAN", "program": "our DFT code", "energy_above_hull_meV_per_atom": 1, "magnetic_order": "none"}, "notes_on_the_results": {"notes": ["The rest of the states lies in shells that aren't named, such as most elements' outer s, or in no orbital, as between the atoms. At the conduction-band bottom it is so large that the named shells are a poor description. Most metals' empty p shells aren't projected on, so their neighbours' counts and shares take in part of that weight."]}, "run_times": {"this_property": ["Our DFT code, r²SCAN single point with density of states (40 atoms, 4×4×4 k-mesh, 8×8×8 k-mesh for the density of states): 4.2 min on 16 vCPUs (AMD EPYC)."]}}